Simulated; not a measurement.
{"material": "Cmce CoGe₂(110) on P-4m2 InGaP₂(100) [zincblende (110)]", "family": "metals on semiconductors and insulators", "design": {"substrate": "InGaP2", "film": "CoGe2", "fit": 1}, "method": "One abrupt interface between two stoichiometric slabs in vacuum, at 0 K, with the film strained to the substrate. Indices are on the axes of each space group's standard setting. Each crystal was relaxed beforehand in r²SCAN+rVV10 in VASP. The learned potential PET-MAD ranked its faces and endings, and with D3 chose the arrangement, and but for magnetic metals and some other magnets set the film's thinning and inner displacements and each slab's far face, which DFT holds as they are. r²SCAN+rVV10 in our DFT code (PAW, 480 eV, dipole correction) relaxed up to 6 Å on each side of the interface, and the same atoms of each slab alone, for up to three pairs of endings. The values are those of the pair with the highest work of separation less the cost of its two cuts, which is the potential's less what the bare slabs gain in DFT. That pair's bare film is then compared, by its shape, with a table, made once beforehand, of the substrates that this library's calculations relaxed for the same cut of its face. Here the most like of them lies clearly above the lowest in a cell that tiles this one, of those with no more paired anions. So the film is also started from that lowest slab, strained to fit, and relaxed and run in the same way as the search's. It ends 0.23 J/m² lower, so the work of separation, the film's bare levels and the dipole are that film's. Band edges are those of the unstrained bulk crystals in HSE06, plus any spin–orbit shift, lined up by the atoms' potentials in each slab's middle, and followed to the interface along any field there. The spin–orbit shifts of InGaP₂ are from r²SCAN in VASP.", "check_against_measurements": {"summary": "The barriers were compared with published measurements on 249 pairs, whatever face was measured and with a pair's two barriers related by its measured gap, and were 0.45 eV off for electrons and 0.53 for holes (root mean square), with the largest misses on wide gaps. Their differences between two substrates under one metal beat predicting none, though for electrons only narrowly without the gaps of over 5 eV, but those between two metals on one substrate didn't: they were 0.44 eV off against 0.38, though 70% of those measured at 0.2 eV or more had the right sign. The works were compared with those of 62 pairs, mostly from liquid drops on ceramics or glass and then raised by 28% (the median by which the solid metals' calculated surface energies exceed their liquids' measured surface tensions), and were 0.76 J/m² too high on average, most of all on nitrides, SiC and diamond, and their differences were worse than predicting none (1.04 against 0.54 J/m²). The dipole is unchecked. Where two metals' barriers were calculated to differ by 0.65 eV or more, the measured difference was typically a third of that, so a ranking of metals is the calculation's, and may not hold in real contacts. The 25 electron barriers that were calculated at 0.6 eV or less, with 1.5 eV or more for holes, were 0.5 eV too low on average. About a fifth of the library was added after this comparison: most of its magnets, ordered alloys and semimetals, every crystal of over 24 atoms, and those with Pr, Nd or a noble gas. Eleven electron barriers with those metals, seven of them Cr's, were then 0.77 eV off, or 0.43 without Cr on BN, which was 2.2 eV too low. Three more were stopped unfinished.", "properties": {"electron barrier": {"bar": "missed, with an error in a change of substrate of 0.63 eV, against a bar of 0.40 and 1.31 for predicting no change", "least_change_taken_as_resolved": "0.65 eV"}, "hole barrier": {"bar": "missed, with an error in a change of substrate of 0.80 eV, against a bar of 0.40 and 1.71 for predicting no change", "least_change_taken_as_resolved": "0.8 eV"}}, "failed": {"a barrier's change between two metals on one substrate": "an error of 0.44 eV, against a bar of 0.40 and 0.38 for predicting no change", "work of separation": "an error in a change of 1.04 J/m², against a bar of 0.45 and 0.54 for predicting no change"}}, "known_limit": "Against measurements of liquid metals on crystals with a gap, this method's works of separation did worse than predicting no change. They are those of ideal, clean faces, and can be many times the measured ones, above all on diamond, SiC and nitrides.", "warnings": ["Under this face, InGaP₂'s ordered cell has planes with unlike shares of In and Ga, where a random alloy's are alike. So its bare levels and the values belong to this ordering and ending, and needn't be the alloy's.", "InGaP₂ is a small ordered cell, which stands for a crystal whose mixed atoms are usually disordered. Its gap and band edges may differ from a random one's by a few tenths of an eV.", "Nothing tests how far the two crystals would react in time, or whether this interface could be grown. Other faces, endings or oxygen contents can give very different values."], "caution": "Some of these results are doubtful; see the notes after them.", "substrate": {"formula": "InGaP2", "space_group": "P-4m2", "lattice_lengths_A": [3.985, 3.985, 5.709], "face": "(100)", "cells_in_the_ending": 1, "outer_planes_before_relaxing": "GaP, InP at 2.0 Å", "on_the_relaxed_bare_face": "each element's outermost atom lies at a depth of 0.0 Å for P, 0.7 Å for Ga and 2.1 Å for In", "hse06_gap_eV": 1.78, "r2scan_rvv10_gap_without_spin_orbit_coupling_eV": 1.39, "spin_orbit_coupling_included": true, "bare_ionisation_energy_eV": 5.76, "bare_electron_affinity_eV": 3.98}, "film": {"formula": "CoGe2", "space_group": "Cmce", "lattice_lengths_A": [10.748, 5.582, 5.584], "face": "(110)", "cells_in_the_ending": 1, "outer_planes_before_relaxing": "Co, Ge₂ at 0.6 Å, CoGe at 1.3 Å, CoGe at 2.4 Å", "on_the_relaxed_bare_face": "each element's outermost atom lies at a depth of 0.0 Å for Co and 0.3 Å for Ge", "note": "The lattice lengths are the unstrained crystal's, and the bare levels the strained film's.", "bare_work_function_eV": 4.61}, "fit": "2 cells of CoGe₂(110) on 3 of InGaP₂(100), with [001] along [001], in 68.2 Å² and 132 atoms; the film is strained by +2.2% and −1.3% in the plane and −0.1% along its normal", "values": {"electron_barrier_eV": 0.83, "hole_barrier_eV": 0.95, "work_of_separation_J_per_m2": 1.51, "shortest_distance_across_A": 2.18, "interface_dipole_eV": -0.2}, "standard_errors": {}, "definitions": {"electron_barrier_eV": "The substrate's conduction edge less the Fermi level.", "hole_barrier_eV": "The Fermi level less the substrate's valence edge.", "work_of_separation_J_per_m2": "The energy to part the interface into two relaxed slabs, with the film still strained.", "shortest_distance_across_A": "The shortest distance between an atom of the substrate and one of the film.", "interface_dipole_eV": "How far joining raises the film's levels against the substrate's, from where a common vacuum level puts them."}, "search": ["the learned potential PET-MAD, with D3's dispersion, relaxed 96 placings of 6 pairs of endings, and has a work of separation of 1.74 J/m² for this one, against its own bare slabs", "InGaP₂ ends, before relaxing and in one cell of its face, in GaP, InP at 2.0 Å", "CoGe₂ ends, before relaxing and in one cell of its face, in Co, Ge₂ at 0.6 Å, CoGe at 1.3 Å, CoGe at 2.4 Å", "InGaP₂'s indices are on its ordered cell's axes, and its (100) is the (110) face of its parent zincblende"], "other_endings": ["with InGaP₂ ending in InP, GaP at 2.0 Å, the search's own cells rank 0.09 J/m² behind in the same DFT, and that pair was taken no further", "with CoGe₂ ending in CoGe, Ge₂ at 0.8 Å, CoGe at 1.5 Å, CoGe at 2.6 Å, the search's own cells rank 0.21 J/m² behind in the same DFT, and that pair was taken no further"], "bonding": "shortest distance across 2.18 Å (Co–P, the film's atom first); contacts within 1.17 times their covalent radii and 0.7 Å of both atoms' shortest: Co–P 7.3 per nm² at 2.18–2.32 Å, Ge–P 2.9 per nm² at 2.44–2.54 Å, Ge–Ga 7.3 per nm² at 2.54–2.78 Å, Co–Ga 1.5 per nm² at 2.75 Å", "structure": {"cell_A": [[0.0, 5.709, 0.0], [-11.954, 0.0, 0.0], [0.0, 0.0, 50.4]], "symbols": "In P Ga P In P Ga P In P Ga P In P Ga P In P Ga P In P Ga P In P Ga P In P Ga P In P Ga P In P Ga P In P Ga P In P Ga P In P Ga P In P Ga P In P Ga P In P Ga P In P Ga P In P Ga P Ge Ge Co Ge Ge Co Ge Ge Co Ge Ge Co Ge Ge Co Ge Ge Co Ge Ge Co Ge Ge Co Ge Ge Co Ge Ge Co Ge Ge Co Ge Ge Co Ge Ge Co Ge Ge Co Ge Ge Co Ge Ge Co Ge Ge Co Ge Ge Co Ge Ge Co Ge Ge Co", "substrate_atoms": 72, "positions_from_the_learned_potential_A": [[-7.98, 5.31, 8.24], [-5.98, 3.95, 7.67], [-5.98, 2.84, 9.78], [-7.97, 1.53, 9.81], [-7.97, 5.7, 11.85], [-5.98, 4.13, 11.81], [-5.98, 2.85, 13.81], [-7.97, 1.55, 13.81], [-7.97, 0.0, 15.81], [-5.98, 4.16, 15.81], [-5.98, 2.85, 17.8], [-7.97, 1.55, 17.8], [-7.97, 0.0, 19.79], [-5.98, 4.16, 19.79], [-5.98, 2.85, 21.78], [-7.97, 1.55, 21.78], [-7.97, 0.0, 23.78], [-5.98, 4.16, 23.78], [-6.01, 2.82, 25.7], [-8.0, 1.55, 25.81], [-7.98, 0.14, 27.92], [-6.06, 4.23, 27.58], [-5.94, 3.04, 29.55], [-7.66, 1.5, 30.15], [-3.99, 5.31, 8.24], [-2.0, 3.95, 7.67], [-1.99, 2.84, 9.78], [-3.98, 1.53, 9.81], [-3.98, 5.7, 11.85], [-1.99, 4.13, 11.81], [-1.99, 2.85, 13.81], [-3.98, 1.55, 13.81], [-3.98, 0.0, 15.81], [-1.99, 4.16, 15.81], [-1.99, 2.85, 17.8], [-3.98, 1.55, 17.8], [-3.98, 0.0, 19.79], [-1.99, 4.16, 19.79], [-1.99, 2.85, 21.78], [-3.98, 1.55, 21.78], [-3.98, 0.0, 23.78], [-1.99, 4.16, 23.78], [-1.96, 2.8, 25.72], [-3.99, 1.56, 25.74], [-3.98, 5.62, 27.65], [-1.94, 4.17, 27.63], [-2.19, 3.13, 29.7], [-4.01, 1.65, 29.48], [-0.01, 5.31, 8.24], [-9.97, 3.95, 7.67], [-9.96, 2.84, 9.78], [-11.95, 1.53, 9.81], [-11.95, 5.7, 11.85], [-9.96, 4.13, 11.81], [-9.96, 2.85, 13.81], [0.0, 1.55, 13.81], [0.0, 0.0, 15.81], [-9.96, 4.16, 15.81], [-9.96, 2.85, 17.8], [0.0, 1.55, 17.8], [0.0, 0.0, 19.79], [-9.96, 4.16, 19.79], [-9.96, 2.85, 21.78], [0.0, 1.55, 21.78], [0.0, 0.0, 23.78], [-9.96, 4.16, 23.78], [-9.96, 2.88, 25.76], [-11.91, 1.51, 25.85], [-0.03, 0.07, 27.97], [-9.95, 4.21, 27.75], [-9.42, 3.23, 29.83], [-1.07, 1.1, 30.12], [-1.76, 1.7, 42.73], [-1.43, 4.21, 42.15], [-11.91, 0.24, 41.75], [-10.02, 1.62, 41.4], [-10.04, 4.51, 41.34], [-8.17, 0.2, 40.62], [-0.67, 2.16, 40.48], [-0.19, 5.02, 39.6], [-10.66, 3.06, 39.43], [-8.82, 1.62, 38.84], [-8.79, 4.48, 38.83], [-0.93, 3.06, 38.24], [-11.36, 1.11, 38.04], [-10.88, 3.96, 37.15], [-9.38, 0.17, 36.93], [-1.55, 1.65, 36.38], [-1.52, 4.48, 36.35], [-11.62, 0.21, 35.8], [-10.09, 2.14, 35.62], [-9.64, 5.0, 34.69], [-8.09, 3.08, 34.44], [-0.24, 1.59, 33.9], [-0.24, 4.46, 33.94], [-10.34, 3.0, 33.36], [-8.88, 1.11, 33.13], [-8.37, 4.11, 32.29], [-0.87, 0.11, 32.08], [-10.95, 1.62, 31.4], [-11.03, 4.43, 31.51], [-9.18, 0.08, 30.94], [-7.74, 1.7, 42.73], [-7.41, 4.21, 42.15], [-5.93, 0.24, 41.75], [-4.05, 1.62, 41.4], [-4.07, 4.51, 41.34], [-2.2, 0.2, 40.62], [-6.65, 2.16, 40.48], [-6.16, 5.02, 39.6], [-4.68, 3.06, 39.43], [-2.85, 1.62, 38.84], [-2.82, 4.48, 38.83], [-6.91, 3.06, 38.24], [-5.39, 1.11, 38.04], [-4.9, 3.96, 37.15], [-3.4, 0.17, 36.93], [-7.53, 1.65, 36.38], [-7.49, 4.48, 36.35], [-5.64, 0.21, 35.77], [-4.12, 2.15, 35.58], [-3.62, 5.01, 34.67], [-2.11, 3.04, 34.41], [-6.28, 1.65, 33.97], [-6.19, 4.53, 33.86], [-4.35, 3.07, 33.31], [-2.77, 1.08, 33.14], [-2.43, 3.96, 32.09], [-6.9, 0.34, 32.0], [-4.9, 1.44, 31.71], [-5.08, 4.5, 31.4], [-3.04, 0.19, 30.89]], "relaxed_positions_A": [[-7.98, 5.31, 8.24], [-5.98, 3.95, 7.67], [-5.98, 2.84, 9.78], [-7.97, 1.53, 9.81], [-7.97, 5.7, 11.85], [-5.98, 4.13, 11.81], [-5.98, 2.85, 13.81], [-7.97, 1.55, 13.81], [-7.97, 0.0, 15.81], [-5.98, 4.16, 15.81], [-5.98, 2.85, 17.8], [-7.97, 1.55, 17.8], [-7.97, 0.0, 19.79], [-5.98, 4.16, 19.79], [-5.98, 2.85, 21.78], [-7.97, 1.55, 21.78], [-7.97, 0.0, 23.78], [-5.98, 4.16, 23.78], [-6.03, 2.82, 25.71], [-8.01, 1.54, 25.81], [-8.01, 0.13, 27.94], [-6.07, 4.23, 27.59], [-5.92, 3.01, 29.54], [-7.65, 1.47, 30.15], [-3.99, 5.31, 8.24], [-2.0, 3.95, 7.67], [-1.99, 2.84, 9.78], [-3.98, 1.53, 9.81], [-3.98, 5.7, 11.85], [-1.99, 4.13, 11.81], [-1.99, 2.85, 13.81], [-3.98, 1.55, 13.81], [-3.98, 0.0, 15.81], [-1.99, 4.16, 15.81], [-1.99, 2.85, 17.8], [-3.98, 1.55, 17.8], [-3.98, 0.0, 19.79], [-1.99, 4.16, 19.79], [-1.99, 2.85, 21.78], [-3.98, 1.55, 21.78], [-3.98, 0.0, 23.78], [-1.99, 4.16, 23.78], [-1.95, 2.81, 25.73], [-3.99, 1.58, 25.72], [-4.0, 5.62, 27.6], [-1.96, 4.18, 27.64], [-2.2, 3.11, 29.72], [-4.0, 1.61, 29.47], [-0.01, 5.31, 8.24], [-9.97, 3.95, 7.67], [-9.96, 2.84, 9.78], [-11.95, 1.53, 9.81], [-11.95, 5.7, 11.85], [-9.96, 4.13, 11.81], [-9.96, 2.85, 13.81], [0.0, 1.55, 13.81], [0.0, 0.0, 15.81], [-9.96, 4.16, 15.81], [-9.96, 2.85, 17.8], [0.0, 1.55, 17.8], [0.0, 0.0, 19.79], [-9.96, 4.16, 19.79], [-9.96, 2.85, 21.78], [0.0, 1.55, 21.78], [0.0, 0.0, 23.78], [-9.96, 4.16, 23.78], [-9.97, 2.88, 25.77], [-11.92, 1.51, 25.86], [-0.03, 0.07, 27.99], [-9.96, 4.2, 27.77], [-9.41, 3.24, 29.87], [-1.09, 1.08, 30.15], [-1.72, 1.7, 42.78], [-1.4, 4.21, 42.21], [-11.87, 0.24, 41.81], [-9.99, 1.62, 41.45], [-10.0, 4.51, 41.4], [-8.13, 0.2, 40.68], [-0.63, 2.15, 40.54], [-0.15, 5.01, 39.65], [-10.62, 3.06, 39.49], [-8.78, 1.62, 38.9], [-8.76, 4.48, 38.89], [-0.9, 3.06, 38.3], [-11.33, 1.11, 38.1], [-10.84, 3.96, 37.2], [-9.34, 0.16, 36.99], [-1.52, 1.64, 36.44], [-1.48, 4.48, 36.4], [-11.57, 0.22, 35.84], [-10.06, 2.14, 35.66], [-9.6, 5.01, 34.73], [-8.09, 3.08, 34.45], [-0.23, 1.6, 33.96], [-0.24, 4.47, 33.99], [-10.32, 3.0, 33.39], [-8.86, 1.11, 33.15], [-8.35, 4.08, 32.3], [-0.86, 0.14, 32.11], [-10.92, 1.6, 31.44], [-11.03, 4.44, 31.58], [-9.17, 0.04, 30.98], [-7.7, 1.7, 42.78], [-7.37, 4.21, 42.21], [-5.89, 0.24, 41.81], [-4.01, 1.62, 41.45], [-4.03, 4.51, 41.4], [-2.16, 0.2, 40.68], [-6.61, 2.15, 40.54], [-6.13, 5.01, 39.65], [-4.64, 3.06, 39.49], [-2.81, 1.62, 38.9], [-2.78, 4.48, 38.89], [-6.87, 3.06, 38.3], [-5.35, 1.11, 38.1], [-4.87, 3.96, 37.2], [-3.36, 0.16, 36.99], [-7.49, 1.64, 36.44], [-7.46, 4.48, 36.4], [-5.59, 0.21, 35.82], [-4.08, 2.15, 35.63], [-3.61, 5.01, 34.71], [-2.12, 3.04, 34.41], [-6.27, 1.64, 34.01], [-6.19, 4.52, 33.92], [-4.35, 3.05, 33.32], [-2.77, 1.07, 33.17], [-2.42, 3.98, 32.11], [-6.9, 0.33, 32.0], [-4.92, 1.44, 31.72], [-5.08, 4.48, 31.44], [-3.07, 0.19, 30.96]], "largest_force_eV_per_A": 0.027}, "notes_on_the_results": {"warnings": ["The joined cell has rearranged, moving an atom of P in InGaP₂ by 1.2 Å, and another search could end elsewhere.", "Alone, the slab of CoGe₂ has rearranged, moving an atom of Co by 2.2 Å. Its bare levels are that slab's, and the work is measured against it.", "The joined cell is the search's own, and wasn't started again from the lower bare film, so it may not be the lowest. A lower one would have a higher work, and could have another line-up and dipole.", "The comparison with measurements had each search's own bare slabs and joined cell, so it doesn't test a work that is found this way."]}, "run_times": ["structure search with the learned potential PET-MAD and D3 (132 atoms): 318 s on 16 vCPUs (AMD EPYC).", "r²SCAN+rVV10 potentials and edges of a bulk crystal in our DFT code (4 atoms): 5 s on 16 vCPUs (AMD EPYC).", "HSE06 band edges of a bulk crystal in our DFT code (4 atoms): 8 s on 16 vCPUs (AMD EPYC).", "r²SCAN+rVV10 relaxation of a slab in our DFT code, 7 runs (60 to 132 atoms): 61 to 618 s each on 16 vCPUs (AMD EPYC, Intel Xeon).", "r²SCAN+rVV10 single point of a slab in our DFT code, 3 runs (132 atoms): 287 to 482 s each on 60 vCPUs (Intel Xeon).", "r²SCAN+rVV10 single point of a slab in our DFT code, 4 runs (60 to 72 atoms): 70 to 90 s each on 16 vCPUs (AMD EPYC, Intel Xeon).", "r²SCAN+rVV10 relaxation of the film that starts from the table's slab in our DFT code (60 atoms): 859 s on 16 vCPUs (Intel Xeon).", "r²SCAN+rVV10 single point of the film that starts from the table's slab in our DFT code (60 atoms): 532 s on 16 vCPUs (Intel Xeon).", "HSE06 band edges of InGaP₂, at listed points and over the zone, in our DFT code (4 atoms): 10 s on 16 vCPUs (Intel Xeon)."]}